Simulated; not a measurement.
{"formula": "Mg3TaRh4", "space_group": "R-3m", "property": "plasma frequency and Fermi velocity", "method": {"name": "r²SCAN", "program": "The DFT code and BoltzTraP2 26.3.1", "known_error": "In our tests on 28 metals, its plasma frequencies missed the measured ones by 13% in the median and were mostly too high, most of all in the magnets Fe and FeSn, at 1.7 and 2.6 times the measured."}, "notes": ["BoltzTraP2 interpolated the bands from 512 irreducible k-points. The sums over the Fermi surface are at 300 K, without spin–orbit coupling. The plasma frequency is Drude's, unscreened. All electrons are taken to have one mean free path λ, which isn't calculated. Correlations that make electrons heavier are left out."], "caution": "The crystal's structure or ground state is in some doubt; see the notes after the results.", "values": {"plasma_frequency_eV": 3.91, "rms_fermi_velocity_1e5_m_per_s": 5.79, "resistivity_times_mean_free_path_1e-16_ohm_m2": 19.6, "lowest_plasma_frequency_eV": 3.55, "highest_plasma_frequency_eV": 4.08, "resistivity_times_mean_free_path_along_best_axis_1e-16_ohm_m2": 18.1, "resistivity_times_mean_free_path_along_worst_axis_1e-16_ohm_m2": 23.5}, "structure": {"cell": {"a": 4.407, "c": 21.385}, "sites": [["Mg", "3a", 0, 0, 0], ["Mg", "6c", 0, 0, 0.2534], ["Ta", "3b", 0, 0, 0.5], ["Rh", "6c", 0, 0, 0.1277], ["Rh", "6c", 0, 0, 0.3789]], "relaxed_in": "r²SCAN", "starting_structure": "a guess, made by putting other elements into another crystal's structure, and relaxing or resizing it with learned potentials"}, "ground_state": {"method": "r²SCAN", "program": "dft", "energy_above_hull_meV_per_atom": 0, "magnetic_order": "none"}, "notes_on_the_results": {"notes": ["The plasma frequency is 4.08 eV in the ab plane and 3.55 along c, with a root mean square of 3.91. On their own k-mesh, these sums have 0.26 states per eV and atom at the Fermi level.", "The resistivity times λ is 18.1 × 10⁻¹⁶ Ω m² in the ab plane and 23.5 along c, with a harmonic mean of 19.6.", "The remaining notes are on the crystal's structure and ground state.", "Learned potentials relaxed some other structures of this formula and put them higher, and DFT didn't calculate them, so one may still be lower."]}, "run_times": {"this_property": ["r²SCAN single point with band energies, 2 runs (8 atoms, 392 k-points): 18 s (bands at 88 k-points) and 24 s (bands at 169 k-points) on 4 vCPUs (Intel Xeon).", "r²SCAN single point with band energies, 3 runs (8 atoms, 392 k-points): from 12 s to 19 s (both of those: bands at 320 k-points) on 16 vCPUs (Intel Xeon), summing to 44 s.", "BoltzTraP2, band interpolation and Boltzmann transport, 3 runs (8 atoms, 4 bands): from 5 s (88 irreducible k-points) to 6 s (512 irreducible k-points) on 4 vCPUs (AMD EPYC), summing to 16 s.", "Together these used 16 vCPU-minutes."]}}